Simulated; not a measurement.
{"property": "segregation of a dopant, solute or vacancy to a planar fault", "host": "Mo", "host_structure": "bcc", "fault": "coherent twin boundary on (1 1 2)", "guest": "Ca on a site of Mo", "series": ["Guests on sites of Mo at the coherent twin boundary on (1 1 2) in bcc Mo"], "definition": "A segregation energy is that of the cell with the guest at a site, less that with it at the reference, 9.0 Å from the fault's middle. A negative one means that the fault binds the guest. The crystal is mirrored across the boundary.", "method": "r²SCAN, with plane waves and PAW, in a fixed periodic cell of 168 sites, in which the faults lie 18 Å apart and the guest 8.9 Å from its images. The learned potential PET-MAD, which knows no charge, relaxed 15 starts, with the guest or its neighbours pushed off each site. r²SCAN relaxed every atom, from each ideal site, keeping each start's symmetry, with each grain's centre held sideways, and also the joint centre of the two twin planes. The plane waves faded out smoothly about a cutoff of 450 eV, with Gaussian smearing of 0.2 eV, and energies are taken to zero width. It was relaxed on 4×4×1 k-points, and its energy is on 7×7×2. The DFT code's search for lower electronic states ran on each final structure, on the coarser mesh, and included magnetic ones. PBEsol and RPBE repeated the main sites as single points on r²SCAN's structures, at 300 and 300 eV. The structures were scaled by 0.993 for PBEsol and 1.008 for RPBE, which brings the pure host to that functional's own volume. There is no spin–orbit coupling, and no vibration or temperature. Neighbours are listed out to 3.33 Å, or to 1.22 times the nearest one's distance if that is more.", "known_errors": "These segregation energies haven't been checked against measurements. Wider or longer cells, or denser k-meshes, moved the energies of ten substitutional solutes in nonmagnetic elemental metals by 0.005 eV (5%) on average, and at most by 0.02. Larger cells weren't tried in compounds. A search with three times the starts and no symmetry changed one of 13 cases drawn at random, none of them an interstitial, by over 0.01 eV. That was Ni in TiN, by 0.06, which can leave its site in several directions. A metal's expansion is an estimate, corrected by the finer mesh's stress and a guessed stiffness, and can differ by 0.05 Å from its relaxed structure's.", "segregation_energy_on_the_site_nearest_the_fault's_middle_eV": {"r2SCAN": -0.13, "PBEsol": -0.075, "RPBE": -0.123}, "agreement": "The methods agree on the sign. They span 0.055, or 50% of their mean size.", "lowest_site_near_the_fault": {"height_ang": -1.36, "segregation_energy_eV": {"r2SCAN": -0.21, "PBEsol": -0.13, "RPBE": -0.165}}, "sites": [{"height_ang": 0.0, "segregation_energy_eV": {"r2SCAN": -0.13, "PBEsol": -0.075, "RPBE": -0.123}, "r2SCAN": {"without_the_guest": {"neighbours_ang": "2 Mo at 2.729, 2 Mo at 2.762, 4 Mo at 2.767, 4 Mo at 3.171, 2 Mo at 3.186", "bader_charge_e": 0.0}, "neighbours_ang": "3 Mo at 2.834, 4 Mo at 2.861, 1 Mo at 2.876, 4 Mo at 3.178, 2 Mo at 3.232", "move_off_the_site_ang": 0.03, "bader_charge_e": 1.08, "segregation_on_the_coarser_mesh_eV": -0.151}}, {"height_ang": -1.36, "segregation_energy_eV": {"r2SCAN": -0.21, "PBEsol": -0.13, "RPBE": -0.165}, "r2SCAN": {"without_the_guest": {"neighbours_ang": "1 Mo at 2.698, 3 Mo at 2.711, 2 Mo at 2.729, 2 Mo at 2.767, 1 Mo at 3.130, 2 Mo at 3.143, 2 Mo at 3.171", "bader_charge_e": -0.02}, "neighbours_ang": "1 Mo at 2.739, 1 Mo at 2.805, 2 Mo at 2.821, 2 Mo at 2.879, 2 Mo at 2.886, 2 Mo at 3.139, 1 Mo at 3.183, 2 Mo at 3.224", "move_off_the_site_ang": 0.12, "bader_charge_e": 1.07, "segregation_on_the_coarser_mesh_eV": -0.228}}, {"height_ang": -2.61, "segregation_energy_eV": {"r2SCAN": 0.109}, "r2SCAN": {"without_the_guest": {"neighbours_ang": "2 Mo at 2.711, 1 Mo at 2.719, 2 Mo at 2.729, 2 Mo at 2.734, 1 Mo at 2.762, 4 Mo at 3.143, 1 Mo at 3.150, 1 Mo at 3.186", "bader_charge_e": 0.01}, "neighbours_ang": "2 Mo at 2.794, 1 Mo at 2.801, 1 Mo at 2.810, 1 Mo at 2.826, 2 Mo at 2.836, 1 Mo at 2.844, 4 Mo at 3.163, 2 Mo at 3.200", "move_off_the_site_ang": 0.03, "bader_charge_e": 1.06, "segregation_on_the_coarser_mesh_eV": 0.092}}, {"height_ang": -7.75, "segregation_energy_eV": {"r2SCAN": 0.012}, "r2SCAN": {"without_the_guest": {"neighbours_ang": "7 Mo at 2.728, 1 Mo at 2.735, 6 Mo at 3.150", "bader_charge_e": 0.0}, "neighbours_ang": "2 Mo at 2.805, 6 Mo at 2.817, 6 Mo at 3.172", "move_off_the_site_ang": 0.0, "bader_charge_e": 1.05, "segregation_on_the_coarser_mesh_eV": 0.006}}, {"height_ang": -9.04, "role": "the reference", "stands_at_eV": 0.0, "r2SCAN": {"without_the_guest": {"neighbours_ang": "8 Mo at 2.728, 6 Mo at 3.150", "bader_charge_e": 0.0}, "neighbours_ang": "2 Mo at 2.804, 6 Mo at 2.816, 6 Mo at 3.172", "move_off_the_site_ang": 0.0, "bader_charge_e": 1.05}}], "relaxation_volume_at_the_reference_from_the_cell's_pressure_r2SCAN_ang3": 6.1, "clean_fault_r2SCAN": {"energy_mJ_per_m2": 637, "expansion_along_the_normal_ang": 0.07, "volume_for_each_site_ang3": 15.7}, "perfect_crystal_r2SCAN": {"space_group": "Im-3m (229)", "unstrained_cell_to_which_the_indices_refer": {"a_ang": 3.151, "b_ang": 3.151, "c_ang": 3.151, "alpha": 90.0, "beta": 90.0, "gamma": 90.0}, "bulk_modulus_at_fixed_shape_and_sites_GPa": 272}, "structures_r2SCAN": {"about": "The atoms are those nearest the guest, in Å from it, with z along the fault's normal.", "cell_ang": [[0.0, -8.912, 0.0], [8.186, 4.456, 0.0], [0.0, 0.0, 36.151]], "at_a_height_of_0.0_ang": ["Ca 0.000 0.000 0.000", "Mo -2.832 0.000 0.000", "Mo -0.894 0.000 -2.690", "Mo -0.894 0.000 2.690", "Mo 0.981 -2.292 -1.404", "Mo 0.981 -2.292 1.404", "Mo 0.981 2.292 -1.404", "Mo 0.981 2.292 1.404", "Mo 2.876 0.000 0.000", "Mo -1.797 2.234 -1.371", "Mo -1.797 2.234 1.371", "Mo -1.797 -2.234 -1.371", "Mo -1.797 -2.234 1.371", "Mo 1.852 0.000 -2.649", "Mo 1.852 0.000 2.649", "Mo 0.014 4.456 0.000", "Mo -3.625 0.000 -2.626", "Mo -3.625 0.000 2.626", "Mo 3.679 -2.218 -1.374", "Mo 3.679 -2.218 1.374", "Mo 3.679 2.218 -1.374", "Mo 3.679 2.218 1.374", "Mo 0.048 -2.237 -3.922", "Mo 0.048 -2.237 3.922", "Mo 0.048 2.237 -3.922", "Mo 0.048 2.237 3.922"], "at_the_reference": ["Ca 0.000 0.000 0.000", "Mo 2.804 0.000 -0.005", "Mo -2.804 0.000 0.005", "Mo -0.932 0.000 -2.656", "Mo 0.932 0.000 2.656", "Mo -0.935 2.301 1.327", "Mo 0.935 2.301 -1.327", "Mo -0.935 -2.301 1.327", "Mo 0.935 -2.301 -1.327", "Mo -1.836 2.235 -1.299", "Mo 1.836 2.235 1.299", "Mo -1.836 -2.235 -1.299", "Mo 1.836 -2.235 1.299", "Mo -1.820 0.000 2.599", "Mo 1.820 0.000 -2.599", "Mo -3.633 -2.226 1.303", "Mo 3.633 2.226 -1.303", "Mo 0.000 -4.456 0.000", "Mo -3.633 2.226 1.303", "Mo 3.633 -2.226 -1.303", "Mo 3.654 0.000 2.584", "Mo -3.654 0.000 -2.584", "Mo 0.005 2.237 3.882", "Mo -0.005 2.237 -3.882", "Mo 0.005 -2.237 3.882", "Mo -0.005 -2.237 -3.882"]}, "run_times": ["r²SCAN relaxation of the perfect crystal, in the DFT code (1 atoms): 13 s on 8 vCPUs (AMD EPYC).", "a search of a boundary's structures on the learned potential PET-MAD (28 atoms): 36 s on 16 vCPUs (Intel Xeon).", "r²SCAN relaxation of a fault, with single points of it and of the perfect crystal, in the DFT code, in which at least one calculation stopped for want of memory (28 atoms): 1,728 s on 16 vCPUs (AMD EPYC).", "a search of a guest's sites and forms on the learned potential PET-MAD (168 atoms): 41 s on 16 vCPUs (Intel Xeon).", "r²SCAN runs of the wide cell without a guest, in the DFT code, 2 runs (168 atoms): 196 to 1,948 s each on 16 vCPUs (AMD EPYC).", "r²SCAN relaxation and single point of a guest at one site, in the DFT code, 5 runs (168 atoms): 2,117 to 2,954 s each on 32 vCPUs (AMD EPYC, Intel Xeon).", "PBEsol search for the perfect crystal's volume, in the DFT code (1 atoms): 5 s on 8 vCPUs (AMD EPYC).", "PBEsol single points on r²SCAN's structures, in the DFT code, 3 runs (168 atoms): 1,317 to 1,449 s each on 16 vCPUs (AMD EPYC).", "RPBE search for the perfect crystal's volume, in the DFT code (1 atoms): 6 s on 8 vCPUs (AMD EPYC).", "RPBE single points on r²SCAN's structures, in the DFT code, 3 runs (168 atoms): 1,287 to 1,884 s each on 16 vCPUs (AMD EPYC)."]}